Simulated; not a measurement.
{"title": "Diffusion of Ar through PtAl₂, as an interstitial", "series": ["Ar in intermetallic compounds, between the sites", "Light impurities in PtAl₂, between the sites"], "method": "Plane-wave PAW DFT in VASP 6.6.1, in a neutral periodic cell of the ideal crystal, of fixed size, with no spin–orbit coupling. The supercells have no spin, though PBEsol tested the guest's main structures for a moment. The learned potentials PET-OMat-S 1.0 and PET-MAD-S 1.6 proposed structures and shaped the optimiser's steps, and give none of the values. r²SCAN relaxed them with quicker settings: a coarse 2×2×2 k-mesh, a smearing of 0.2 eV, a cutoff of 400 eV, and softer PAW datasets, some with fewer semicore shells. Those also gave the guest's force constants, by central differences with the host held still. Its final energies are single points at 500 eV, with the recommended or harder datasets, on a 5×5×5 mesh in the coarse mesh's density (Harris's energy), extrapolated from a smearing of 0.1 eV to none. For those each structure was given any symmetry that it had within 0.1 Å, and stretched to those datasets' lattice, which was relaxed at 800 eV. r²SCAN+rVV10, PBEsol and RPBE gave single points at those structures on the coarse mesh, stretched to each one's own lattice (for r²SCAN+rVV10 only to first order, by the pressure), and take r²SCAN's correction for the mesh and its force constants. Each relaxed its own gases and elements.", "search": "Between them the potentials found 22 forms and tried 140 paths. r²SCAN's runs on those that could matter numbered 49 for single points, 3 for relaxations and 2 for searches for saddles. Each new saddle that converged was followed down to its ends. Twenty random cases were searched again, harder and from another seed but with the same potentials. They gave no path that was over 0.02 eV (1%) lower. The guest may push out a host atom that stays near, but the crystal has no other defect. In a real film, grain boundaries are often much faster than the lattice.", "definitions": "A migration barrier is the highest saddle of the lowest path found on which the guest can travel without end in those directions, over its lowest form. Directions are on the conventional cell's three axes. The diffusivity is a lone interstitial's, from harmonic transition-state theory for each hop found, summed over the crystal's network of them. It counts only the guest's own vibrations, and leaves out the host's, tunnelling, recrossing, expansion, melting and changes of phase. The theory fails where a barrier is under a few kT, and an error of 0.1 eV is 0.75 decades at 400 °C. The activation energy and D₀ are those of the tangent to ln D against 1/kT. The permeability is the interstitials' steady flux times a film's thickness, with 1 bar of each named gas on one side and no guest on the other. It assumes a dilute solution, surfaces in equilibrium with the gases, and that no compound of the guest forms, so under a reactive gas it's only a coefficient, to be scaled down to the guest's real activity. A relaxation volume is the defect's swelling of the crystal at a fixed shape: the rise in the cell's pressure times its volume, over the bulk modulus for an even scaling of the perfect crystal. A free crystal's can differ much where the crystal is anisotropic or its atoms shift under pressure, and a small one even in sign. The strain energy is roughly what the even swelling would release, and hasn't been taken off.", "known_errors": "We found no sound measurement for this sort of guest and host, so these values are unchecked. In tests, a still finer mesh moved barriers by up to 0.04 eV (3%) in eight cases, harder datasets at 600 eV by up to 0.01 eV (1%) in six, and a self-consistent density by as much in five. The fine mesh's own correction can be 0.2 eV (about 10%), so the path that the coarse one chose may not be quite the lowest. The cell's size wasn't tested. Relaxation volumes come from the coarse mesh, and were up to 12% off for five interstitials, and probably about 20% for copper's vacancy, though one doubtful test gave 50%. A hop that seemed to lie well under the highest had only one single point, which can miss its top.", "doubts": ["Some of these results are doubtful; see the notes after them."], "host": {"name": "PtAl₂", "structure": "fluorite", "space_group": "Fm-3m (225)", "r²SCAN lattice constants, Å": [5.902, 5.902, 5.902], "r²SCAN bulk modulus, under a uniform stretch with no relaxation, GPa": 143, "supercell": "96 sites, about 12 Å or more from their images", "formation energy, eV per atom": {"r²SCAN": -0.98, "r²SCAN+rVV10": -0.95, "PBEsol": -0.87, "RPBE": -0.89}, "r²SCAN mean Bader charges, e": {"Pt": -3.83, "Al": 1.91}}, "traps": "In r²SCAN, the Al vacancy binds this guest by 1.13 eV. In r²SCAN, the Pt vacancy binds this guest by 2.14 eV. Such traps lower the effective diffusivity, but not the steady permeation by interstitials.", "values": {"migration barrier in all three dimensions, eV": {"static": {"r²SCAN": 1.78, "r²SCAN+rVV10": 1.74, "PBEsol": 1.64, "RPBE": 1.52}, "with zero-point energies": {"r²SCAN": 1.77, "r²SCAN+rVV10": 1.73, "PBEsol": 1.64, "RPBE": 1.51}}, "agreement": "r²SCAN, r²SCAN+rVV10, PBEsol and RPBE put the lowest static barrier from 1.52 to 1.78 eV, a spread of 15% of r²SCAN's value.", "directions": "At its barrier, travel in all three dimensions is by separate channels or layers that run different ways, and one guest keeps to one of them. They meet 2.00 eV over the lowest form, in r²SCAN with the quicker settings.", "diffusivity": {"log₁₀ D, with D in m²/s": {"100 °C": {"r²SCAN": -30.9, "r²SCAN+rVV10": -30.3, "PBEsol": -29.0, "RPBE": -27.3}, "400 °C": {"r²SCAN": -20.1, "r²SCAN+rVV10": -19.8, "PBEsol": -19.1, "RPBE": -18.2}, "800 °C": {"r²SCAN": -15.1, "r²SCAN+rVV10": -14.9, "PBEsol": -14.5, "RPBE": -13.9}}, "activation energy at 400 °C, eV": {"r²SCAN": 1.79, "r²SCAN+rVV10": 1.75, "PBEsol": 1.65, "RPBE": 1.52}, "log₁₀ D₀ at 400 °C, with D₀ in m²/s": {"r²SCAN": -6.8, "r²SCAN+rVV10": -6.8, "PBEsol": -6.7, "RPBE": -6.7}}, "log₁₀ of the permeability, in atoms m⁻¹ s⁻¹": {"under Ar": {"100 °C": {"r²SCAN": -71.7, "r²SCAN+rVV10": -70.0, "PBEsol": -67.0, "RPBE": -70.6}, "400 °C": {"r²SCAN": -32.5, "r²SCAN+rVV10": -31.6, "PBEsol": -29.9, "RPBE": -31.9}, "800 °C": {"r²SCAN": -14.3, "r²SCAN+rVV10": -13.7, "PBEsol": -12.6, "RPBE": -13.9}}}}, "the lowest form, in r²SCAN": {"form": "The guest is on a site of Pt, 0.59 Å from its centre. An atom of Pt (3.4 Å from the guest) lies off the sites, or shares one.", "guest's nearest atoms' distances, Å": {"Al": [2.9, 2.9, 2.9, 2.9, 3.24, 3.24, 3.24, 3.24], "Pt": [3.39]}, "guest's Bader charge, e": -0.2, "guest's Bader volume, Å³": 22.2, "quanta of the guest's vibrations, meV": [14, 14, 21], "relaxation volume, Å³": 29.1, "strain energy of the fixed cell, eV": 0.23, "atoms around the guest (x y z from it, Å)": "Al -1.27 1.84 1.84; Al -1.27 -1.84 1.84; Al -1.27 1.84 -1.84; Al -1.27 -1.84 -1.84; Al 2.24 1.66 1.66; Al 2.24 -1.66 1.66; Al 2.24 1.66 -1.66; Al 2.24 -1.66 -1.66; Pt 3.39 0.00 0.00"}, "the highest saddle for travel in all three dimensions, in r²SCAN": {"on a hop in which": "an atom of Al moves 2.18 Å and the guest moves 1.28 Å", "form": "The guest lies 1.19 Å from the nearest site, which is one of Al. Sites with no atom of their own within 0.7 Å: Al (1.2 Å from the guest), Al (1.8 Å from the guest). An atom of Al (3.0 Å from the guest) lies off the sites, or shares one. An atom of Al (3.2 Å from the guest) lies off the sites, or shares one.", "guest's nearest atoms' distances, Å": {"Pt": [2.55, 2.57], "Al": [2.99, 3.22, 3.22, 3.24]}, "guest's Bader charge, e": -0.08, "guest's Bader volume, Å³": 18.7, "quanta of the guest's vibrations, meV": [5, 12, 37], "relaxation volume, Å³": 22.0, "strain energy of the fixed cell, eV": 0.13, "atoms around the guest (x y z from it, Å)": "Pt -0.09 -1.80 1.80; Pt -0.46 1.79 -1.79; Al -2.69 0.91 -0.91; Al 1.21 2.99 -0.05; Al 1.21 0.05 -2.99; Al 2.59 -1.37 1.37; Al 1.17 0.06 3.13; Al 1.17 -3.13 -0.06; Pt 2.69 1.38 1.48; Pt 2.69 -1.48 -1.38; Al -1.77 -0.06 2.95; Al -1.77 -2.95 0.06"}, "path": {"about": "These hops can be repeated without end, with any steps between forms that differ by under 0.35 Å, which are taken to have no barrier and aren't listed. Energies here are r²SCAN's with the quicker settings, which can be 0.1 eV or more off, over form A, which is the lowest. A form with no energy wasn't fully relaxed in DFT, and its shape may be a learned potential's. A is in none of these hops, so the barrier includes their forms' height over it, and reaching them from A may cost more.", "forms": {"A": {"energy, eV": 0.0, "form": "The guest is on a site of Pt, 0.59 Å from its centre. An atom of Pt (3.4 Å from the guest) lies off the sites, or shares one.", "guest's nearest atoms' distances, Å": {"Al": [2.9, 2.9, 2.9, 2.9, 3.24, 3.24, 3.24, 3.24], "Pt": [3.39]}}, "B": {"energy, eV": 1.67, "form": "The guest is on a site of Al, 0.36 Å from its centre. An atom of Al (2.9 Å from the guest) lies off the sites, or shares one.", "guest's nearest atoms' distances, Å": {"Pt": [2.56, 2.82, 2.82, 2.82], "Al": [2.93, 2.93, 2.93, 2.93, 3.32, 3.32, 3.32]}}, "C": {"energy, eV": null, "form": "The guest lies 1.46 Å from the nearest site, which is one of Al. Sites with no atom of their own within 0.7 Å: Al (1.5 Å from the guest), Al (1.5 Å from the guest). An atom of Al (3.3 Å from the guest) lies off the sites, or shares one. An atom of Al (3.4 Å from the guest) lies off the sites, or shares one.", "guest's nearest atoms' distances, Å": {"Pt": [2.52, 2.53], "Al": [3.27]}}}, "hops": [{"from": "B", "to": "C", "in which": "an atom of Al moves 2.18 Å and the guest moves 1.28 Å", "top, eV": 1.87}, {"from": "C", "to": "B", "in which": "an atom of Al moves 2.18 Å and the guest moves 1.28 Å", "top, eV": 1.87}]}, "notes_on_the_results": {"doubts": ["In the lowest interstitial at least one of the host's atoms has left its own site, which may take a high barrier. The values assume that such an atom stays near, though it may go off altogether and leave the guest with a vacancy. By the quicker settings, the guest in the undisturbed crystal lies about 2.3 eV higher, and would have a higher solution energy, a stronger binding to vacancies and perhaps a lower barrier, by up to that much.", "At the highest saddle the guest is hardly held in one direction, so it was given a force constant of 0.3 eV/Å² there, and its entropy is rough.", "At a limiting saddle it's mostly the host's atoms that move, so its prefactor assumes a quantum of 20 meV for them."]}, "run_times": ["a perfect crystal, relaxed in r²SCAN in VASP, 4 runs (1 to 3 atoms): 50 to 246 s each on 32 vCPUs (AMD EPYC).", "a perfect crystal, relaxed in PBEsol in VASP, 3 runs (1 to 3 atoms): 27 to 56 s each on 32 vCPUs (AMD EPYC).", "a perfect crystal, relaxed in RPBE in VASP, 3 runs (1 to 3 atoms): 27 to 145 s each on 32 vCPUs (AMD EPYC).", "a perfect crystal, relaxed in r²SCAN+rVV10 in VASP, 3 runs (1 to 3 atoms): 52 to 120 s each on 32 vCPUs (AMD EPYC).", "a reference gas, relaxed in r²SCAN in VASP, with its vibrations (1 atoms): 55 s on 16 vCPUs (AMD EPYC).", "a reference gas, relaxed in PBEsol in VASP, with its vibrations (1 atoms): 25 s on 16 vCPUs (Intel Xeon).", "a reference gas, relaxed in RPBE in VASP, with its vibrations (1 atoms): 31 s on 16 vCPUs (AMD EPYC).", "a reference gas, relaxed in r²SCAN+rVV10 in VASP, with its vibrations (1 atoms): 80 s on 16 vCPUs (Intel Xeon).", "single points in r²SCAN and r²SCAN+rVV10 in VASP, with Bader charges by critic2, and r²SCAN's levels on the fine mesh, 4 runs (96 to 97 atoms): 1,933 to 2,592 s each on 32 vCPUs (AMD EPYC, Intel Xeon).", "a PBEsol single point in VASP, on the coarse mesh, 4 runs (96 to 97 atoms): 259 to 320 s each on 16 vCPUs (AMD EPYC, Intel Xeon).", "a RPBE single point in VASP, on the coarse mesh, 4 runs (96 to 97 atoms): 264 to 333 s each on 16 vCPUs (AMD EPYC, Intel Xeon).", "a search for forms and paths with the learned potential PET-OMat-S 1.0, which only proposes structures (97 atoms): 384 s on 8 vCPUs (Intel Xeon).", "a search for forms and paths with the learned potential PET-MAD-S 1.6, which only proposes structures (97 atoms): 801 s on 8 vCPUs (Intel Xeon).", "the choice of the next runs, with any further paths from the learned potential PET-OMat-S 1.0, 8 runs: 2 to 5 s each on 4 vCPUs (AMD EPYC, Intel Xeon).", "a r²SCAN single point in VASP, to screen a proposed structure, 49 runs (97 atoms): 222 to 724 s each on 16 vCPUs (AMD EPYC, Intel Xeon).", "a r²SCAN relaxation in VASP, with the guest's force constants, 3 runs (97 atoms): 908 to 2,400 s each on 32 vCPUs (AMD EPYC, Intel Xeon).", "a r²SCAN search for a saddle in VASP, with the guest's force constants and a descent to its ends, 2 runs (97 atoms): 2,734 to 3,036 s each on 32 vCPUs (AMD EPYC).", "PBEsol single points in VASP, with and without spin, 2 runs (97 atoms): 605 to 709 s each on 16 vCPUs (AMD EPYC)."]}